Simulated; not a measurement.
{"series": "The cleavage of hcp crystals on (0 0 0 1), with Be on their sites, 1 in 4 cells", "what_changes": "the crystal", "about": "These values are gathered from the members' own records, and the series may have further members that aren't given here. A pair of members is compared in the methods that have both. The methods disagree on it if two put it in opposite orders, each by more than any stated margin, and it's otherwise too close to tell if one is within that margin. Signs are counted likewise. A percentage is null where the mean size is within the margin. Agreement between methods doesn't show that they're right.", "quantities": [{"quantity": "the change in the relaxed work of separation, in eV for each guest", "methods_and_checks": [{"for": ["Co"], "about": "The work of separation is the energy to part the crystal at a cut, per unit area, and so is the sum of the two new faces' energies. The rigid one moves the two sides apart with no atom relaxed, and the traction is its slope with the opening. The relaxed work's change for each guest is the guest's energy on the new face less that in the crystal, which is the segregation energy in Rice and Wang's theory of embrittlement. A negative one weakens the crystal. The number of guests is fixed, as in a fast fracture, and every cell is neutral. PBEsol relaxed a member in VASP 6.6.1 (a patched build), and any other functional is a single point on its structures, strained to its own lattice but for HSE06 and r²SCAN+rVV10. On the cases calculated so far, the main method missed its check against published measurements, most of them taken from abstracts or at second hand: against solutes' measured enthalpies of segregation to elements' surfaces, the sign was right in 63 of 69. The size was off by 85% (0.33 eV) at the median of 30, and typically 1.7 times the measured one, and the order was right in 87% of the pairs whose measurements differ by over 30%."}, {"for": ["Ru"], "about": "The work of separation is the energy to part the crystal at a cut, per unit area, and so is the sum of the two new faces' energies. The rigid one moves the two sides apart with no atom relaxed, and the traction is its slope with the opening. The relaxed work's change for each guest is the guest's energy on the new face less that in the crystal, which is the segregation energy in Rice and Wang's theory of embrittlement. A negative one weakens the crystal. The number of guests is fixed, as in a fast fracture, and every cell is neutral. r²SCAN relaxed a member in VASP 6.6.1 (a patched build), and any other functional is a single point on its structures, strained to its own lattice but for HSE06 and r²SCAN+rVV10. On the cases calculated so far, the main method missed its check against published measurements, most of them taken from abstracts or at second hand: against solutes' measured enthalpies of segregation to elements' surfaces, the sign was right in 63 of 69. The size was off by 85% (0.33 eV) at the median of 30, and typically 1.7 times the measured one, and the order was right in 87% of the pairs whose measurements differ by over 30%."}], "members": [{"member": "Co", "PBEsol": -0.16, "r2SCAN": -0.09, "RPBE": -0.08, "r2SCAN+rVV10": -0.15}, {"member": "Ru", "r2SCAN": -0.8, "PBEsol": -0.84, "RPBE": -0.69, "r2SCAN+rVV10": -0.87}], "agreement": {"margin": 0.03, "all methods": {"on_each_member's_sign": {"agree": 2, "disagree": 0}, "on_each_pair's_order": {"agree": 1, "disagree": 0}}, "r2SCAN against PBEsol": {"on_each_member's_sign": {"agree": 2, "disagree": 0}, "on_each_pair's_order": {"agree": 1, "disagree": 0}, "mean_difference": 0.055, "mean_absolute_difference_as_percent_of_the_mean_size": 11.0, "mean_absolute_difference_in_changes_between_members_as_percent_of_their_mean_size": 4.4}, "RPBE against PBEsol": {"on_each_member's_sign": {"agree": 2, "disagree": 0}, "on_each_pair's_order": {"agree": 1, "disagree": 0}, "mean_difference": 0.115, "mean_absolute_difference_as_percent_of_the_mean_size": 23.0, "mean_absolute_difference_in_changes_between_members_as_percent_of_their_mean_size": 10.3}, "r2SCAN+rVV10 against PBEsol": {"on_each_member's_sign": {"agree": 2, "disagree": 0}, "on_each_pair's_order": {"agree": 1, "disagree": 0}, "mean_difference": -0.01, "mean_absolute_difference_as_percent_of_the_mean_size": 4.0, "mean_absolute_difference_in_changes_between_members_as_percent_of_their_mean_size": 5.9}}}, {"quantity": "the change in the peak of the rigid traction, in per cent", "methods_and_checks": [{"for": ["Co"], "about": "The work of separation is the energy to part the crystal at a cut, per unit area, and so is the sum of the two new faces' energies. The rigid one moves the two sides apart with no atom relaxed, and the traction is its slope with the opening. The relaxed work's change for each guest is the guest's energy on the new face less that in the crystal, which is the segregation energy in Rice and Wang's theory of embrittlement. A negative one weakens the crystal. The number of guests is fixed, as in a fast fracture, and every cell is neutral. PBEsol relaxed a member in VASP 6.6.1 (a patched build), and any other functional is a single point on its structures, strained to its own lattice but for HSE06 and r²SCAN+rVV10. On the cases calculated so far, the main method missed its check against published measurements, most of them taken from abstracts or at second hand: against solutes' measured enthalpies of segregation to elements' surfaces, the sign was right in 63 of 69. The size was off by 85% (0.33 eV) at the median of 30, and typically 1.7 times the measured one, and the order was right in 87% of the pairs whose measurements differ by over 30%."}, {"for": ["Ru"], "about": "The work of separation is the energy to part the crystal at a cut, per unit area, and so is the sum of the two new faces' energies. The rigid one moves the two sides apart with no atom relaxed, and the traction is its slope with the opening. The relaxed work's change for each guest is the guest's energy on the new face less that in the crystal, which is the segregation energy in Rice and Wang's theory of embrittlement. A negative one weakens the crystal. The number of guests is fixed, as in a fast fracture, and every cell is neutral. r²SCAN relaxed a member in VASP 6.6.1 (a patched build), and any other functional is a single point on its structures, strained to its own lattice but for HSE06 and r²SCAN+rVV10. On the cases calculated so far, the main method missed its check against published measurements, most of them taken from abstracts or at second hand: against solutes' measured enthalpies of segregation to elements' surfaces, the sign was right in 63 of 69. The size was off by 85% (0.33 eV) at the median of 30, and typically 1.7 times the measured one, and the order was right in 87% of the pairs whose measurements differ by over 30%."}], "members": [{"member": "Co", "PBEsol": -2.1, "r2SCAN": -3.5, "RPBE": -1.4, "r2SCAN+rVV10": -4.0}, {"member": "Ru", "r2SCAN": -8.6, "PBEsol": -9.1, "RPBE": -8.6, "r2SCAN+rVV10": -8.7}], "agreement": {"margin": 1.0, "all methods": {"on_each_member's_sign": {"agree": 2, "disagree": 0}, "on_each_pair's_order": {"agree": 1, "disagree": 0}}, "r2SCAN against PBEsol": {"on_each_member's_sign": {"agree": 2, "disagree": 0}, "on_each_pair's_order": {"agree": 1, "disagree": 0}, "mean_difference": -0.45, "mean_absolute_difference_as_percent_of_the_mean_size": 17.0, "mean_absolute_difference_in_changes_between_members_as_percent_of_their_mean_size": 27.1}, "RPBE against PBEsol": {"on_each_member's_sign": {"agree": 2, "disagree": 0}, "on_each_pair's_order": {"agree": 1, "disagree": 0}, "mean_difference": 0.6, "mean_absolute_difference_as_percent_of_the_mean_size": 10.7, "mean_absolute_difference_in_changes_between_members_as_percent_of_their_mean_size": 2.9}, "r2SCAN+rVV10 against PBEsol": {"on_each_member's_sign": {"agree": 2, "disagree": 0}, "on_each_pair's_order": {"agree": 1, "disagree": 0}, "mean_difference": -0.75, "mean_absolute_difference_as_percent_of_the_mean_size": 20.5, "mean_absolute_difference_in_changes_between_members_as_percent_of_their_mean_size": 32.9}}}]}